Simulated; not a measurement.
{"formula": "Cm2O2Se", "space_group": "P-3m1", "property": "orbital make-up of the electronic states", "method": {"name": "r²SCAN, with Löwdin's projections of the states", "program": "our DFT code", "known_error": "In our tests on 61 crystals, our DFT code and VASP agreed within 0.05 eV on a centre and 1 point on a share nine times in ten, but another choice of orbitals often changes a share by 10 to 60% of itself, and typically moves a centre by 0.1 eV, or by 0.3 for an early metal's d and 0.7 for a metal's p."}, "notes": ["Our DFT code projects the states on free atoms' orbitals, made orthogonal by Löwdin's method, and our own script averages over energy, so counts and shares are approximate.", "A shell's centre is the mean energy of the middle 80% of its filled states, over all its element's atoms, and its marks are the means around their 10% and 90% points. Its count includes its share of the bonds, so a formally empty shell has one too.", "What a shell has below the lowest energy that is counted, as in the 2s bands of N, O and F, is left out, so its count can be short.", "Energies are from the valence-band top, and states are counted down to −12 eV. A shell may have gaps between its marks, so its centre is a mean and needn't be a level. Weight in a distant band can pull a mark far out, and the centre too.", "In reality the 5f states of Cm are much changed by spin–orbit coupling and by correlation, which are left out, so their figures are only a rough guide.", "The shares of the highest filled and the lowest empty state are means over any states that are degenerate with them. Those within 0.3 eV can differ, since a flatter band nearby can outweigh that state.", "The rest of the states lies in shells that aren't named, such as most elements' outer s, or in no orbital, as between the atoms. At the lowest empty state it is so large that the named shells are a poor description. Most metals' empty p shells aren't projected on, so their neighbours' counts and shares take in part of that weight.", "The d shell of Cm is wide enough to take in part of the neighbours' states, so its weight in the filled states can be too high.", "These states are calculated without spin–orbit coupling, which would split Se 4p.", "The remaining notes are on the crystal's structure and ground state.", "Nearly all the compounds of Cm from which the hull is built are copies of like elements' compounds, so a missing competing phase is likelier than usual.", "The gap in r²SCAN is typically 20 to 30% too narrow, by our tests.", "With spin–orbit coupling a gap in r²SCAN is usually too narrow, so it needn't be nearer the real one than the gap without.", "r²SCAN can choose the wrong magnetic order, or give one to a crystal that really has none."], "structure": {"cell": {"a": 3.95, "c": 6.961}, "sites": [["Cm", "2d", "1/3", "2/3", 0.2879], ["O", "2d", "1/3", "2/3", 0.6247], ["Se", "1a", 0, 0, 0]], "relaxed_in": "r²SCAN", "starting_structure": "a guess, made by putting other elements into another crystal's structure, with its cell estimated from like compounds, by learned potentials and a fit to DFT's volumes"}, "values": {"filled_shells": {"Cm 6d": {"electrons_per_atom": 1.4, "centre_eV": -3.33, "lower_mark_eV": -7.2, "upper_mark_eV": -1.2}, "Cm 5f": {"electrons_per_atom": 7.1, "centre_eV": -1.81, "lower_mark_eV": -2.9, "upper_mark_eV": -1.1}, "O 2p": {"electrons_per_atom": 4.8, "centre_eV": -3.39, "lower_mark_eV": -4.4, "upper_mark_eV": -1.3}, "Se 4p": {"electrons_per_atom": 4.6, "centre_eV": -1.77, "lower_mark_eV": -3.3, "upper_mark_eV": -0.6}}, "shares_within_0.3_eV_of_the_valence_band_top_percent": {"Se 4p": 65, "Cm 5f": 19, "O 2p": 9, "Cm 6d": 6, "the rest": 1}, "shares_within_0.3_eV_of_the_conduction_band_bottom_percent": {"Cm 5f": 44, "Cm 6d": 28, "O 2p": 4, "Se 4p": 1, "the rest": 24}, "shares_of_the_highest_filled_state_percent": {"Se 4p": 69, "Cm 5f": 19, "O 2p": 9, "Cm 6d": 3, "the rest": 1}, "shares_of_the_lowest_empty_state_percent": {"Cm 5f": 35, "Cm 6d": 17, "O 2p": 2, "the rest": 45}}, "ground_state": {"method": "r²SCAN", "program": "our DFT code", "energy_above_hull_meV_per_atom": 0, "magnetic_order": "antiferromagnetic"}, "run_times": {"this_property": ["Our DFT code, r²SCAN single point with density of states (20 atoms, 4×4×4 k-mesh, 448-point k-mesh for the density of states, spin-polarised): 1.9 min on 16 vCPUs (Intel Xeon)."]}}